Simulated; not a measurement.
{"property": "hyperfine couplings of a paramagnetic defect, as ESR and ENDOR would see them", "host": "germanium", "formula": "Ge", "defect": "Ni on a site of Ge", "symbol": "Ni_Ge", "charge": 0, "spin_S": "1", "method": "HSE06 in the plane-wave PAW program VASP 6.6.1 (a patched build), in a supercell at a fixed spin. The starting structure and the spin came from an earlier search over sites, shapes and spins, in r²SCAN and HSE06 in our DFT code.", "no_result": "Its calculation didn't finish. So it has no couplings here, which says nothing of the real defect's.", "run_times": ["an HSE06 relaxation and hyperfine couplings in VASP, with no result as it passed its time limit: 60,004 s on 32 vCPUs (AMD EPYC)."]}